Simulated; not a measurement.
{"reaction": "In(CH3)3 + SiCl2 → In(SiCl2CH3)(CH3)2", "what": "Insertion in the gas: SiCl2 inserts into the In–CH3 bond.", "about": "One reaction of two uncharged molecules in the gas. The first is a precursor for atomic layer or chemical vapour deposition, a fragment of one or the product of its earlier exchanges, and the other a co-reactant, etchant, by-product or radical that it may meet. Such reactions run where doses overlap, and are only analogues of those on a surface. The reaction was listed by rule, so the same pair may react faster in another way, and its molecules may never have been made. Each is taken as a monomer, though some, such as BH3 and many of Al's, dimerise. Formulas show which atoms are joined, and no multiple bonds.", "method": {"program": "PySCF 2.15.1, in Gaussian basis sets with density fitting. Elements beyond Kr have scalar-relativistic core potentials, and lighter ones no relativity.", "search": "The learned potential OrbMol-v2 searched each molecule's shapes, conformers and spins. It sought the path from random guesses with the bonds half made, and by drawing the free molecules together, and followed each saddle down on both sides. Isomers of one complex are taken to interconvert freely.", "structures": "The lowest few forms of each molecule and the lowest path's saddles were relaxed in ωB97X-D3(BJ), in def2-TZVP with def2-SVP on C and H. So were that path's intermediates, and the reactants' complex and the deepest one where the potential binds them by over 34 kJ/mol, in one whole spin. That functional also gave the harmonic vibrations (by finite differences), the dipoles, the Mayer bond orders and the Hirshfeld charges, whose free atoms are spherical, spin-restricted Hartree–Fock ones.", "energies": "Single points on those structures in def2-TZVPD, with no counterpoise correction. ωB97M-V is the main method, and each molecule has the spin that is lowest in it. Open shells are unrestricted, and so is a singlet saddle, pair's complex or molecule with a partly filled d shell, where ωB97X-D3(BJ) finds that lower. Those states were tested for stability only in that functional, from which the others start. The d⁰ molecules of Cr, Ru and Os were tested too, unless a doubt says otherwise, but are taken as open shells only where all four functionals prefer that by 8 kJ/mol or more, since exact exchange favours it. Other singlet molecules are restricted and untested. r²SCAN has no exact exchange, and usually puts barriers too low. Spin–orbit coupling is left out, but for the levels of free O, OH and halogen atoms, which are from separate first-order PBE0 runs in our DFT code.", "CCSD(T)": "On restricted Hartree–Fock orbitals with a frozen core, in def2-TZVPP, plus MP2's change on going to def2-QZVPP. It isn't extrapolated to a complete basis. Transition metals' outer s and p shells, and the d shells of Ga to Br and In to I, are correlated in these valence bases with no counterpoise correction, which overbinds their saddles and complexes (by up to 26 kJ/mol, or 39%, in a few tests in MP2).", "thermal_terms": "Ideal gases at 1 bar, of rigid rotors with unscaled harmonic vibrations, each in one conformer. The entropy of modes under about 100 cm⁻¹ is damped by Grimme's formula. All the methods share these terms."}, "known_errors": ["Against measurements on small molecules, ωB97M-V missed three of our five marks. Its reaction enthalpies are off by 7 kJ/mol on average (8%) in 27 cases with no transition metal, which passed, and by 20 (24%) in 14 with one, which missed. Its 16 rates of abstraction are off threefold on average, which passed. Its 12 other rates are off twentyfold, and their changes between like cases by 106%, which missed. The worst are its only two of transition metals: Ti(NMe2)4 with NH3 is ten million times too slow, for no known reason, and Fe(CO)4 with H2, which changes spin, 20,000 times too fast. Its 20 activation energies are off by 7 kJ/mol (42%), which missed. In that order CCSD(T), which lacks that Ti case, is off by 6%, 16%, elevenfold, eightfold and 21%. Four more cases have no calculated rate. Nearly all the rates are of silanes and germanes, and none is of Mo, W, Ru, Rh or Ir, nor of an exchange between centres, a silylation, an addition to an oxo or a transfer of O.", "In 47 random cases with a rate, most of them small, a separate search from other random starts gave one over ten times higher in 1 (2%), by 300,000 times, and over ten times lower in 2.", "DFT refines only the potential's lowest saddle for a stage, unless that fails. "], "molecules": {"In(CH3)3": {"spin": "singlet", "reacting_bonds": ["In–C 2.15 Å, order 1.03"], "charges_e": ["In +0.60"], "dipole_D": 0.01, "symmetry_number": 6}, "SiCl2": {"spin": "singlet", "dipole_D": 0.89, "symmetry_number": 2}, "In(SiCl2CH3)(CH3)2": {"spin": "singlet", "reacting_bonds": ["In–Si 2.55 Å, order 0.85", "Si–C 1.86 Å, order 1.15"], "charges_e": ["In +0.50", "Si +0.20"], "dipole_D": 2.8, "symmetry_number": 1}}, "the_parted_bond_in_the_product": "In–C 3.87 Å, order 0.00", "reaction_enthalpy_at_298_K_kJ_mol": {"ωB97M-V": -190.6, "PW6B95-D3(BJ)": -198.3, "PBE0-D3(BJ)": -214.5, "r²SCAN-D4": -213.8, "CCSD(T)": -197.0, "range": "23.9 kJ/mol, 12% of their mean size", "signs": "agree"}, "of_which_zero_point_kJ_mol": 9.6, "reaction_entropy_at_298_K_J_mol_K": -161.3, "ωB97M-V_reaction_free_energy_at_1_bar_kJ_mol": {"100 °C": -129.7, "200 °C": -112.7, "300 °C": -95.8, "400 °C": -78.9}, "paths": [{"whole_spin": "singlet", "tries": 192, "path": "The lowest found, which DFT didn't confirm whole, so it has no rate. A lower one may exist.", "stages": [{"no_saddle_in_DFT": "The potential has one between the reactants' complex and the product. DFT converged one from it, but its descents didn't reach those minima.", "electronic_energy_of_the_potentials_saddle_over_the_free_reactants_kJ_mol": {"ωB97M-V": -18.8, "PW6B95-D3(BJ)": -23.9, "PBE0-D3(BJ)": -24.3, "r²SCAN-D4": -24.9, "range": "6.1 kJ/mol, 27% of their mean size", "signs": "agree"}}]}], "run_times": ["search over shapes, conformers and spins, with the learned potential OrbMol-v2, 3 runs (3 to 16 atoms): 10 to 46 s each on 4 vCPUs (AMD EPYC).", "ωB97X-D3(BJ) relaxations and vibrations, and single points in four functionals, in PySCF, 2 runs (3 to 13 atoms): 74 to 356 s each on 4 vCPUs (AMD EPYC).", "ωB97X-D3(BJ) relaxations and vibrations, and single points in four functionals, in PySCF (16 atoms): 795 s on 8 vCPUs (Intel Xeon).", "search for a reaction's path, with the learned potential OrbMol-v2, 2 runs (16 atoms): 378 to 452 s each on 16 vCPUs (AMD EPYC, Intel Xeon).", "ωB97X-D3(BJ) saddle search and vibrations, and single points in four functionals, in PySCF (16 atoms): 4,381 s on 8 vCPUs (Intel Xeon).", "CCSD(T) in a triple-zeta basis, and MP2 in that and a quadruple-zeta one, in PySCF (13 atoms): 517 s on 8 vCPUs (AMD EPYC).", "CCSD(T) in a triple-zeta basis, and MP2 in that and a quadruple-zeta one, in PySCF (3 atoms): 32 s on 4 vCPUs (AMD EPYC).", "CCSD(T) in a triple-zeta basis, and MP2 in that and a quadruple-zeta one, in PySCF (16 atoms): 2,232 s on 32 vCPUs (Intel Xeon)."]}